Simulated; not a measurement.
{"formula": "Ca3Sc2(SeO3)6", "space_group": "R-3c", "property": "orbital make-up of the electronic states", "method": {"name": "r²SCAN, with Löwdin's projections of the states", "program": "our DFT code", "known_error": "In our tests on 61 crystals, our DFT code and VASP agreed within 0.05 eV on a centre and 1 point on a share nine times in ten, but another choice of orbitals often changes a share by 10 to 60% of itself, and typically moves a centre by 0.1 eV, or by 0.3 for an early metal's d and 0.7 for a metal's p."}, "notes": ["Our DFT code projects the states on free atoms' orbitals, made orthogonal by Löwdin's method, and our own script averages over energy, so counts and shares are approximate.", "A shell's centre is the mean energy of the middle 80% of its filled states, over all its element's atoms, and its marks are the means around their 10% and 90% points. Its count includes its share of the bonds, so a formally empty shell has one too.", "What a shell has below the lowest energy that is counted, as in the 2s bands of N, O and F, is left out, so its count can be short.", "Energies are from the valence-band top, and states are counted down to −12 eV. A shell may have gaps between its marks, so its centre is a mean and needn't be a level. Weight in a distant band can pull a mark far out, and the centre too.", "The shares of the highest filled and the lowest empty state are means over any states that are degenerate with them. Those within 0.3 eV can differ, since a flatter band nearby can outweigh that state.", "The rest of the states lies in shells that aren't named, such as most elements' outer s, or in no orbital, as between the atoms. Most metals' empty p shells aren't projected on, so their neighbours' counts and shares take in part of that weight.", "The empty d shell of Ca is projected on for the shares, and not for the counts.", "The d shells of Ca and Sc are wide enough to take in part of the neighbours' states, so their weight in the filled states can be too high.", "These states are calculated without spin–orbit coupling, which would split Se 4p.", "The remaining notes are on the crystal's structure and ground state.", "The gap in r²SCAN is typically 20 to 30% too narrow, by our tests."], "structure": {"cell": {"a": 8.612, "c": 40.181}, "sites": [["Ca", "18e", 0.4117, 0, 0.25], ["Sc", "6a", 0, 0, 0.25], ["Sc", "6b", 0, 0, 0], ["Se", "36f", 0.0146, 0.3013, 0.8022], ["O", "36f", 0.0643, 0.232, 0.3925], ["O", "36f", 0.0688, 0.2184, 0.0316], ["O", "36f", 0.1018, 0.2264, 0.2184]], "relaxed_in": "r²SCAN", "starting_structure": "a guess, made by putting other elements into another crystal's structure, and relaxing or resizing it with learned potentials"}, "values": {"filled_shells": {"Sc 3d": {"electrons_per_atom": 1.1, "centre_eV": -3.36, "lower_mark_eV": -6.7, "upper_mark_eV": -1.2}, "Se 4p": {"electrons_per_atom": 2.1, "centre_eV": -4.83, "lower_mark_eV": -6.3, "upper_mark_eV": -1.3}, "O 2p": {"electrons_per_atom": 5.0, "centre_eV": -2.64, "lower_mark_eV": -5.8, "upper_mark_eV": -0.8}}, "shares_within_0.3_eV_of_the_valence_band_top_percent": {"O 2p": 76, "Se 4p": 10, "Ca 3d": 1, "Sc 3d": 1, "the rest": 11}, "shares_within_0.3_eV_of_the_conduction_band_bottom_percent": {"Sc 3d": 49, "Se 4p": 26, "O 2p": 11, "Ca 3d": 3, "the rest": 11}, "shares_of_the_highest_filled_state_percent": {"O 2p": 74, "Se 4p": 12, "the rest": 13}, "shares_of_the_lowest_empty_state_percent": {"Se 4p": 41, "Sc 3d": 17, "O 2p": 16, "Ca 3d": 7, "the rest": 18}}, "ground_state": {"method": "r²SCAN", "program": "our DFT code", "energy_above_hull_meV_per_atom": 0, "magnetic_order": "none"}, "run_times": {"this_property": ["Our DFT code, r²SCAN single point with density of states, 2 runs (58 atoms, 4×4×4 k-mesh, 8×8×8 k-mesh for the density of states): 2.7 to 4.4 min each on 16 vCPUs.", "Of these, the runs added for the analysis of the shells (methods run: r²SCAN) used 43 vCPU-minutes.", "Of these, the runs added for the analysis of the band edges (methods run: r²SCAN) used 70 vCPU-minutes.", "A calculation may also rest on runs that weren't added for it."]}}